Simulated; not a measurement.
{"formula": "Pb2AsAt", "space_group": "R-3m", "property": "orbital make-up of the electronic states", "method": {"name": "r²SCAN+rVV10, with Löwdin's projections of the states", "program": "our DFT code", "known_error": "In our tests on 61 crystals, our DFT code and VASP agreed within 0.05 eV on a centre and 1 point on a share nine times in ten, but another choice of orbitals often changes a share by 10 to 60% of itself, and typically moves a centre by 0.1 eV, or by 0.3 for an early metal's d and 0.7 for a metal's p."}, "notes": ["Our DFT code projects the states on free atoms' orbitals, made orthogonal by Löwdin's method, and our own script averages over energy, so counts and shares are approximate.", "A shell's centre is the mean energy of the middle 80% of its filled states, over all its element's atoms, and its marks are the means around their 10% and 90% points. Its count includes its share of the bonds, so a formally empty shell has one too.", "Energies are from the Fermi level, and states are counted down to −17 eV. A shell may have gaps between its marks, so its centre is a mean and needn't be a level. Weight in a distant band can pull a mark far out, and the centre too.", "Densities of states are of both spins, and are converged to about 5%, except beside narrow peaks and in dips. Those at the Fermi level are averaged over about 0.1 eV, so beside a steep edge they take in its tail.", "The rest of the states lies in shells that aren't named, such as most elements' outer s, or in no orbital, as between the atoms.", "These states are calculated without spin–orbit coupling, which would split At 6p and Pb 6p.", "The remaining notes are on the crystal's structure and ground state.", "Nearly all the compounds of At from which the hull is built are copies of like elements' compounds, so a missing competing phase is likelier than usual.", "Spin–orbit coupling, left out unless a result names it, is strong in At. In our r²SCAN tests it raised four astatides' formation energies by 0.2 eV per At atom, lowered KAtF₄'s by as much, and narrowed the astatides' gaps by up to 0.9 eV."], "structure": {"cell": {"a": 4.42, "c": 23.668}, "sites": [["Pb", "6c", 0, 0, 0.2686], ["As", "3a", 0, 0, 0], ["At", "3b", 0, 0, 0.5]], "relaxed_in": "r²SCAN+rVV10", "starting_structure": "a guess, made by putting other elements into another crystal's structure, with its cell estimated from like compounds, by learned potentials and a fit to DFT's volumes"}, "values": {"filled_shells": {"Pb 6s": {"electrons_per_atom": 1.9, "centre_eV": -8.2, "lower_mark_eV": -10.6, "upper_mark_eV": -2.9}, "Pb 6p": {"electrons_per_atom": 1.8, "centre_eV": null, "lower_mark_eV": null, "upper_mark_eV": -1.4}, "As 4s": {"electrons_per_atom": 1.6, "centre_eV": -10.68, "lower_mark_eV": -12.3, "upper_mark_eV": -7.1}, "As 4p": {"electrons_per_atom": 3.7, "centre_eV": -2.67, "lower_mark_eV": -7.3, "upper_mark_eV": -1.0}, "At 6p": {"electrons_per_atom": 5.2, "centre_eV": -3.06, "lower_mark_eV": -4.8, "upper_mark_eV": -1.7}}, "states_at_the_fermi_level_per_eV_per_atom": 0.045, "mean_states_per_eV_per_atom_in_ranges_from_the_fermi_level": {"−1.5 to 0 eV": 0.32, "−0.3 to 0 eV": 0.05, "0 to 0.3 eV": 0.041, "0 to 1.5 eV": 0.38}, "shares_at_the_fermi_level_percent": {"Pb 6p": 42, "As 4p": 35, "Pb 6s": 8, "As 4s": 7, "At 6p": 3, "the rest": 5}, "states_at_the_fermi_level_per_eV_per_atom_of_its_element": {"Pb 6s": 0.007, "Pb 6p": 0.038, "As 4s": 0.013, "As 4p": 0.063, "At 6p": 0.005}}, "ground_state": {"method": "r²SCAN+rVV10", "program": "our DFT code", "energy_above_hull_meV_per_atom": 0, "magnetic_order": "none"}, "notes_on_the_results": {"notes": ["Part of Pb 6p lies far down, among the s bands, which pull its lower mark down to −10.7 eV, and can pull its centre too, which comes out at −3.75 eV, so neither is given as a value.", "Within 1.5 eV of the Fermi level the density of states, per eV and atom and averaged over about 0.1 eV, is highest (0.91) at the upper end of that range. Within 1.5 eV of the Fermi level it is lowest (0.032) at +0.05 eV.", "The remaining notes are on the crystal's structure and ground state.", "Spin–orbit coupling takes the ground state's density of states at the Fermi level from 0.05 to 0.07 per eV per atom."]}, "run_times": {"this_property": ["Our DFT code, r²SCAN+rVV10 single point with density of states (4 atoms, 9×9×9 k-mesh, 17×17×17 k-mesh for the density of states): 28 s on 16 vCPUs (Intel Xeon)."]}}